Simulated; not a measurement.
{"series": "Guests in ZrSi₂, between the sites", "what_changes": "the guest", "about": "These values are gathered from the members' own records, and the series may have further members that aren't given here. A pair of members is compared in the methods that have both. The methods disagree on it if two put it in opposite orders, each by more than any stated margin, and it's otherwise too close to tell if one is within that margin. Signs are counted likewise. A percentage is null where the mean size is within the margin. Agreement between methods doesn't show that they're right.", "quantities": [{"quantity": "the solution energy from the guest's element, in eV", "methods_and_checks": ["Calculated in the DFT code at 0 K, at r²SCAN's structures, which began from a learned potential's search. The other methods are single points. These solution energies haven't been checked against measurements."], "members": [{"member": "Li", "r²SCAN": 0.85, "PBEsol": 0.9, "RPBE": 0.9, "optB86b-vdW": 0.86}, {"member": "Be", "r²SCAN": 0.9, "PBEsol": 0.91, "RPBE": 0.88, "optB86b-vdW": 0.93}, {"member": "Na", "note": "In its lowest form the guest has taken a host atom's site, and pushed that atom out.", "r²SCAN": 4.27, "PBEsol": 4.49, "RPBE": 4.41, "optB86b-vdW": 4.38}, {"member": "Mg", "r²SCAN": 3.25, "PBEsol": 3.44, "RPBE": 3.26, "optB86b-vdW": 3.24}, {"member": "Al", "r²SCAN": 2.48, "PBEsol": 2.63, "RPBE": 2.47, "optB86b-vdW": 2.53}, {"member": "Ti", "r²SCAN": 1.58, "PBEsol": 1.78, "RPBE": 1.64, "optB86b-vdW": 1.65}, {"member": "V", "r²SCAN": 0.76, "PBEsol": 0.99, "RPBE": 0.86, "optB86b-vdW": 0.93}, {"member": "Cr", "r²SCAN": 0.57, "PBEsol": 0.44, "RPBE": 0.41, "optB86b-vdW": 0.45}, {"member": "Mn", "r²SCAN": -0.26, "PBEsol": -0.59, "RPBE": -0.49, "optB86b-vdW": -0.52}, {"member": "Fe", "r²SCAN": -0.67, "PBEsol": -1.17, "RPBE": -0.93, "optB86b-vdW": -1.02}, {"member": "Co", "r²SCAN": -1.26, "PBEsol": -1.43, "RPBE": -1.24, "optB86b-vdW": -1.28}, {"member": "Ni", "r²SCAN": -1.11, "PBEsol": -1.08, "RPBE": -0.94, "optB86b-vdW": -0.94}, {"member": "Cu", "r²SCAN": 0.58, "PBEsol": 0.63, "RPBE": 0.72, "optB86b-vdW": 0.74}, {"member": "Zn", "r²SCAN": 2.05, "PBEsol": 2.1, "RPBE": 2.17, "optB86b-vdW": 2.15}, {"member": "Ga", "note": "In its lowest form the guest has taken a host atom's site, and pushed that atom out.", "r²SCAN": 2.85, "PBEsol": 2.82, "RPBE": 2.85, "optB86b-vdW": 2.92}, {"member": "Ge", "note": "In its lowest form the guest has taken a host atom's site, and pushed that atom out.", "r²SCAN": 3.28, "PBEsol": 3.13, "RPBE": 3.19, "optB86b-vdW": 3.24}, {"member": "Nb", "r²SCAN": 2.44, "PBEsol": 2.74, "RPBE": 2.41, "optB86b-vdW": 2.59}, {"member": "Mo", "r²SCAN": 1.31, "PBEsol": 1.59, "RPBE": 1.34, "optB86b-vdW": 1.51}, {"member": "Ru", "r²SCAN": -1.02, "PBEsol": -0.67, "RPBE": -0.78, "optB86b-vdW": -0.63}, {"member": "Rh", "r²SCAN": -1.42, "PBEsol": -1.14, "RPBE": -1.17, "optB86b-vdW": -1.06}, {"member": "Pd", "r²SCAN": -0.23, "PBEsol": -0.16, "RPBE": -0.08, "optB86b-vdW": -0.04}, {"member": "Cd", "note": "In its lowest form the guest has taken a host atom's site, and pushed that atom out.", "r²SCAN": 3.81, "PBEsol": 3.73, "RPBE": 3.83, "optB86b-vdW": 3.83}, {"member": "In", "note": "In its lowest form the guest has taken a host atom's site, and pushed that atom out.", "r²SCAN": 3.8, "PBEsol": 3.79, "RPBE": 3.9, "optB86b-vdW": 3.92}, {"member": "Sn", "note": "In its lowest form the guest has taken a host atom's site, and pushed that atom out.", "r²SCAN": 3.83, "PBEsol": 3.81, "RPBE": 3.84, "optB86b-vdW": 3.92}, {"member": "Sb", "note": "In its lowest form the guest has taken a host atom's site, and pushed that atom out.", "r²SCAN": 4.13, "PBEsol": 4.04, "RPBE": 4.08, "optB86b-vdW": 4.16}, {"member": "Ta", "r²SCAN": 2.61, "PBEsol": 2.96, "RPBE": 2.66, "optB86b-vdW": 2.79}, {"member": "W", "r²SCAN": 1.9, "PBEsol": 2.2, "RPBE": 1.94, "optB86b-vdW": 2.08}, {"member": "Re", "r²SCAN": 0.45, "PBEsol": 0.86, "RPBE": 0.65, "optB86b-vdW": 0.81}, {"member": "Os", "r²SCAN": -0.45, "PBEsol": -0.02, "RPBE": -0.21, "optB86b-vdW": -0.04}, {"member": "Ir", "r²SCAN": -1.25, "PBEsol": -0.85, "RPBE": -0.97, "optB86b-vdW": -0.82}, {"member": "Pt", "r²SCAN": -0.71, "PBEsol": -0.45, "RPBE": -0.48, "optB86b-vdW": -0.36}, {"member": "Au", "r²SCAN": 1.91, "PBEsol": 1.92, "RPBE": 1.99, "optB86b-vdW": 2.04}], "agreement": {"margin": 0.05, "all methods": {"on_each_member's_sign": {"agree": 30, "disagree": 0, "too_close_to_tell": 2}, "on_each_pair's_order": {"agree": 468, "disagree": 15, "too_close_to_tell": 13}}, "PBEsol against r²SCAN": {"on_each_member's_sign": {"agree": 31, "disagree": 0, "too_close_to_tell": 1}, "on_each_pair's_order": {"agree": 468, "disagree": 14, "too_close_to_tell": 14}, "mean_difference": 0.0972, "mean_absolute_difference_as_percent_of_the_mean_size": 10.6, "mean_absolute_difference_in_changes_between_members_as_percent_of_their_mean_size": 11.9}, "RPBE against r²SCAN": {"on_each_member's_sign": {"agree": 32, "disagree": 0}, "on_each_pair's_order": {"agree": 475, "disagree": 4, "too_close_to_tell": 17}, "mean_difference": 0.0588, "mean_absolute_difference_as_percent_of_the_mean_size": 6.2, "mean_absolute_difference_in_changes_between_members_as_percent_of_their_mean_size": 7.0}, "optB86b-vdW against r²SCAN": {"on_each_member's_sign": {"agree": 30, "disagree": 0, "too_close_to_tell": 2}, "on_each_pair's_order": {"agree": 471, "disagree": 10, "too_close_to_tell": 15}, "mean_difference": 0.117, "mean_absolute_difference_as_percent_of_the_mean_size": 9.2, "mean_absolute_difference_in_changes_between_members_as_percent_of_their_mean_size": 9.3}}}, {"quantity": "the migration barrier as an interstitial, along the easiest direction, in eV", "methods_and_checks": ["Calculated in the DFT code at 0 K, at r²SCAN's structures, which began from a learned potential's search. The other methods are single points. Interstitials' barriers in compounds haven't been checked against measurements."], "members": [{"member": "Li", "r²SCAN": 2.01, "PBEsol": 2.03, "RPBE": 1.91, "optB86b-vdW": 2.07}, {"member": "Be", "r²SCAN": 2.24, "PBEsol": 2.23, "RPBE": 2.12, "optB86b-vdW": 2.23}, {"member": "Na", "note": "In its lowest form the guest has taken a host atom's site, and pushed that atom out.", "r²SCAN": 1.1, "PBEsol": 1.07, "RPBE": 0.99, "optB86b-vdW": 0.99}, {"member": "Mg", "r²SCAN": 1.24, "PBEsol": 1.12, "RPBE": 1.13, "optB86b-vdW": 1.24}, {"member": "Al", "r²SCAN": 1.45, "PBEsol": 1.39, "RPBE": 1.35, "optB86b-vdW": 1.46}, {"member": "Ti", "r²SCAN": 1.91, "PBEsol": 1.75, "RPBE": 1.8, "optB86b-vdW": 1.9}, {"member": "V", "r²SCAN": 3.05, "PBEsol": 2.96, "RPBE": 2.92, "optB86b-vdW": 3.04}, {"member": "Cr", "r²SCAN": 3.3, "PBEsol": 3.68, "RPBE": 3.4, "optB86b-vdW": 3.65}, {"member": "Mn", "r²SCAN": 3.46, "PBEsol": 4.03, "RPBE": 3.65, "optB86b-vdW": 3.95}, {"member": "Fe", "r²SCAN": 3.85, "PBEsol": 4.01, "RPBE": 3.7, "optB86b-vdW": 3.92}, {"member": "Co", "r²SCAN": 3.78, "PBEsol": 3.63, "RPBE": 3.46, "optB86b-vdW": 3.6}, {"member": "Ni", "r²SCAN": 3.11, "PBEsol": 3.07, "RPBE": 2.88, "optB86b-vdW": 3.02}, {"member": "Cu", "r²SCAN": 2.3, "PBEsol": 2.28, "RPBE": 2.1, "optB86b-vdW": 2.23}, {"member": "Zn", "r²SCAN": 1.53, "PBEsol": 1.54, "RPBE": 1.41, "optB86b-vdW": 1.53}, {"member": "Ga", "note": "In its lowest form the guest has taken a host atom's site, and pushed that atom out.", "r²SCAN": 1.03, "PBEsol": 0.97, "RPBE": 0.91, "optB86b-vdW": 0.96}, {"member": "Ge", "note": "In its lowest form the guest has taken a host atom's site, and pushed that atom out.", "r²SCAN": 1.44, "PBEsol": 1.3, "RPBE": 1.29, "optB86b-vdW": 1.34}, {"member": "Nb", "r²SCAN": 1.93, "PBEsol": 1.71, "RPBE": 1.84, "optB86b-vdW": 1.88}, {"member": "Mo", "r²SCAN": 3.24, "PBEsol": 2.99, "RPBE": 3.03, "optB86b-vdW": 3.09}, {"member": "Ru", "r²SCAN": 3.73, "PBEsol": 3.49, "RPBE": 3.43, "optB86b-vdW": 3.52}, {"member": "Rh", "r²SCAN": 3.19, "PBEsol": 3.01, "RPBE": 2.92, "optB86b-vdW": 3.02}, {"member": "Pd", "r²SCAN": 2.45, "PBEsol": 2.42, "RPBE": 2.29, "optB86b-vdW": 2.41}, {"member": "Cd", "note": "In its lowest form the guest has taken a host atom's site, and pushed that atom out.", "r²SCAN": 1.06, "PBEsol": 1.09, "RPBE": 1.02, "optB86b-vdW": 1.05}, {"member": "In", "note": "In its lowest form the guest has taken a host atom's site, and pushed that atom out.", "r²SCAN": 1.77, "PBEsol": 1.82, "RPBE": 1.65, "optB86b-vdW": 1.73}, {"member": "Sn", "note": "In its lowest form the guest has taken a host atom's site, and pushed that atom out.", "r²SCAN": 2.01, "PBEsol": 2.0, "RPBE": 1.83, "optB86b-vdW": 1.99}, {"member": "Sb", "note": "In its lowest form the guest has taken a host atom's site, and pushed that atom out.", "r²SCAN": 2.26, "PBEsol": 2.14, "RPBE": 2.04, "optB86b-vdW": 2.19}, {"member": "Ta", "r²SCAN": 2.11, "PBEsol": 1.83, "RPBE": 1.95, "optB86b-vdW": 2.01}, {"member": "W", "r²SCAN": 3.38, "PBEsol": 3.05, "RPBE": 3.12, "optB86b-vdW": 3.18}, {"member": "Re", "r²SCAN": 3.85, "PBEsol": 3.52, "RPBE": 3.51, "optB86b-vdW": 3.59}, {"member": "Os", "r²SCAN": 3.91, "PBEsol": 3.61, "RPBE": 3.59, "optB86b-vdW": 3.65}, {"member": "Ir", "r²SCAN": 3.39, "PBEsol": 3.15, "RPBE": 3.1, "optB86b-vdW": 3.17}, {"member": "Pt", "r²SCAN": 2.6, "PBEsol": 2.54, "RPBE": 2.42, "optB86b-vdW": 2.51}, {"member": "Au", "r²SCAN": 1.67, "PBEsol": 1.54, "RPBE": 1.44, "optB86b-vdW": 1.54}], "agreement": {"margin": 0.05, "all methods": {"on_each_member's_sign": {"agree": 32, "disagree": 0}, "on_each_pair's_order": {"agree": 451, "disagree": 17, "too_close_to_tell": 28}}, "PBEsol against r²SCAN": {"on_each_member's_sign": {"agree": 32, "disagree": 0}, "on_each_pair's_order": {"agree": 455, "disagree": 17, "too_close_to_tell": 24}, "mean_difference": -0.0744, "mean_absolute_difference_as_percent_of_the_mean_size": 6.1, "mean_absolute_difference_in_changes_between_members_as_percent_of_their_mean_size": 17.9}, "RPBE against r²SCAN": {"on_each_member's_sign": {"agree": 32, "disagree": 0}, "on_each_pair's_order": {"agree": 467, "disagree": 7, "too_close_to_tell": 22}, "mean_difference": -0.161, "mean_absolute_difference_as_percent_of_the_mean_size": 7.2, "mean_absolute_difference_in_changes_between_members_as_percent_of_their_mean_size": 11.0}, "optB86b-vdW against r²SCAN": {"on_each_member's_sign": {"agree": 32, "disagree": 0}, "on_each_pair's_order": {"agree": 462, "disagree": 10, "too_close_to_tell": 24}, "mean_difference": -0.0528, "mean_absolute_difference_as_percent_of_the_mean_size": 4.6, "mean_absolute_difference_in_changes_between_members_as_percent_of_their_mean_size": 13.9}}}]}